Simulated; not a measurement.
{"title": "Electromigration barriers: the Co interstitial in CoSi2", "crystal": {"formula": "CoSi2", "structure": "fluorite", "space group": "Fm-3m (225)", "r²SCAN conventional cell's edges in Å, and its angles": [5.316, 5.316, 5.316, 90.0, 90.0, 90.0]}, "method": "Plane-wave PAW DFT in our DFT code, in a periodic cell of 96 sites, at the perfect crystal's lattice at 0 K, with no spin–orbit coupling or zero-point energy. The learned potential PET-MAD proposed the starting structures, and gives none of the values. Structures and vibrations are r²SCAN's, with collinear spin in a defect's cell, started on its Co, with 0.25 eV of Gaussian smearing and k-points about 0.21 Å⁻¹ apart. Energies are single points on an interpolated mesh that is three times as fine, extrapolated from 0.15 eV of smearing to none, each with a search for lower electronic and magnetic states at 0.42 Å⁻¹. PBEsol and RPBE take those structures, scaled to their own volumes of the crystal. The smooth cutoff's middle is 510 eV in r²SCAN and 390 eV in the others. Each energy is corrected to zero pressure, by r²SCAN's stress and bulk modulus.", "lab_check": "This method missed its lab check. The main method differed from the measured values of 12 energies of vacancies' formation and migration by 12% on average; 5 elements' activation energies of self-diffusion by 3% on average; 5 elements' diffusion coefficients at high temperatures by a factor of 6.9 on average (all too low); 7 tracers' activation energies in compounds by 27% on average (5 too high); and 4 tracers' diffusion coefficients in compounds by a factor of 110 on average (all too low). Those are in Al, Co, Cu, Mo, MoSi2, Ni2Si, Ni3Al, NiAl, TiAl and W, and we found no firm value for Ru, Rh or Ir. Only the compounds' tracers were outside our limits. Compounds were taken as exactly stoichiometric, though a slight excess of one element can move their energies by more than these misses.", "our_tests": "In r²SCAN, in five or six crystals of high symmetry, cells of over twice the size moved 24 single defects' formation energies by 2% on average (0.13 eV at most), and 10 vacancies' barriers by 2% (0.08 eV). One of those cells' 9 searches for an interstitial missed its lowest form, by 0.2 eV. Denser k-points moved such energies by under 1% on average, and prefactors by up to threefold. A second search, on another potential, repeated 20 of 20 defects' barriers, and VASP's single points differed on 13 by under 1% on average (0.04 eV at most). A search can still miss a lower form or route. ", "about": "As this defect travels it carries 1 Co atom with it. A migration barrier is the highest saddle of the lowest route found on which the defect advances without end, over the lowest form that has the same atoms, which needn't lie on that route. How much it carries depends on its number too, so the activation energy adds its formation energy, with atoms taken from or given to the bulk. That is an effective energy at 300 °C, with the chemical potentials that the bulk's single defects set at the exact composition. Rates are from classical harmonic transition-state theory, with the forms in equilibrium with each other, and are poor for barriers under about 0.15 eV. All methods use r²SCAN's vibrations of all the free atoms, in which any mode under 1.0 THz counts as that, but for a saddle's unstable one. Diffusion is that of a walk on the listed hops. A hop with no prefactor of its own takes that of r²SCAN's limiting one, and a form with no vibrations of its own takes the entropy of r²SCAN's lowest. The walk's count of parallel paths can be threefold off. The temperatures stand for a working chip, an accelerated test and the hottest step in making its wiring, at zero pressure. The current's force isn't calculated here. Lengths are in Å, volumes in Å³, charges in e and moments in μB. Bader charges are rough, and are left out where the program found their basins unstable.", "search": {"about": "The potential tried the extra atom's hops, alone and in exchange with a neighbour. The defect could have at most two further misplaced atoms or empty sites, within about 5 Å. It sought no saddle over 7 eV. r²SCAN screened the likely hops by single points, and refined the lowest routes by climbing-image elastic bands.", "on the potential": {"forms": 3, "elastic bands": 25}, "in r²SCAN": {"single points": 4, "relaxations": 3, "elastic bands": 3}}, "effective formation energy of its lowest form, eV": {"r²SCAN": 0.62, "PBEsol": 0.59, "RPBE": 0.61, "spread": "0.04 eV, or 6% of their mean size"}, "supercell": [[0.0, 10.6311, 0.0], [0.0, 0.0, 10.6311], [10.6311, 0.0, 0.0]], "perfect crystal, in r²SCAN": {"Si": {"mean Bader charge": 0.58, "mean Bader volume": 12.1}, "Co": {"mean Bader charge": -1.16, "mean Bader volume": 13.4}}, "forms, with energies over each method's lowest": [{"form": 1, "energy, eV": {"r²SCAN": 0.0, "PBEsol": 0.0, "RPBE": 0.0}, "in r²SCAN": {"parts": [{"part": "Co interstitial", "neighbours": {"Si": "8 at 2.41", "Co": "6 at 2.58"}, "Bader charge": -0.16, "Bader volume": 9.8}], "structure": {"elements, in order": "Si64Co33", "positions": [[6.7092, 1.264, 1.3938], [9.3063, 3.9794, 3.9907], [9.2948, 3.9826, 1.3249], [1.3172, 6.656, 3.9983], [9.3063, 1.3362, 3.9907], [1.3247, 3.9793, 6.6403], [1.3362, 1.3328, 1.3249], [3.9906, 3.9826, 3.9794], [3.9217, 4.0515, 1.3939], [6.6371, 6.6485, 3.9908], [6.6405, 6.6371, 1.3249], [9.3139, 9.2905, 3.9983], [9.3063, 9.2982, 1.3216], [1.3248, 1.3362, 3.9907], [3.9906, 1.3328, 3.9793], [6.6404, 3.9827, 6.6519], [6.6405, 3.9827, 3.9793], [9.3137, 6.656, 6.6328], [9.3138, 6.656, 3.9983], [1.3172, 9.2905, 6.6327], [6.6405, 1.3328, 6.6517], [9.2947, 3.9826, 9.3062], [9.3062, 3.9794, 6.6404], [1.3247, 6.6485, 9.3095], [9.2948, 1.3328, 9.3062], [1.3362, 3.9827, 1.3249], [1.3248, 6.6484, 1.3216], [3.9939, 9.2981, 3.9908], [3.9906, 9.3096, 1.325], [6.6404, 1.3328, 3.9794], [1.3248, 3.9794, 3.9908], [3.9939, 6.6485, 6.6404], [3.9939, 6.6485, 3.9908], [6.6371, 9.2981, 6.6404], [6.6371, 9.2981, 3.9908], [9.3062, 1.3362, 6.6403], [1.3247, 1.3362, 6.6404], [3.9217, 4.0515, 9.2375], [3.9905, 3.9827, 6.6519], [6.6404, 6.6371, 9.3063], [6.6371, 6.6485, 6.6404], [9.3062, 9.2981, 9.3095], [9.3139, 9.2905, 6.6328], [1.3362, 1.3328, 9.3062], [3.9217, 1.2639, 9.2373], [6.7093, 4.0515, 1.3938], [6.7092, 4.0515, 9.2375], [9.3062, 6.6486, 1.3216], [9.3062, 6.6486, 9.3095], [1.3248, 9.2981, 1.3216], [1.3172, 9.2905, 3.9983], [3.9905, 1.3328, 6.6518], [1.3172, 6.656, 6.6328], [3.9906, 9.3096, 9.3062], [3.9938, 9.2981, 6.6404], [6.7093, 1.264, 9.2372], [1.3362, 3.9827, 9.3062], [3.9906, 6.6371, 1.325], [3.9906, 6.637, 9.3062], [6.6404, 9.3096, 1.325], [6.6404, 9.3097, 9.3062], [9.2949, 1.3328, 1.325], [1.3247, 9.298, 9.3095], [3.9217, 1.264, 1.3937], [7.8956, 2.6576, 0.0001], [7.9976, -0.0243, 2.6822], [0.0, 0.018, 0.0], [2.7354, 2.6577, 0.0], [5.3156, 5.2378, 0.0001], [7.9552, 7.9734, 0.0], [2.6335, -0.0243, 2.6821], [5.3155, 2.6577, 2.5801], [7.9976, 5.3399, 2.6821], [5.3154, 0.018, 5.3156], [7.9552, 2.6578, 5.3155], [7.9976, -0.0243, 7.9489], [-0.0001, 5.2974, 0.0], [2.6759, 7.9733, 0.0], [0.0, 2.6578, 2.6397], [2.6335, 5.3398, 2.6821], [5.3155, 7.9733, 2.6397], [0.0, 0.0066, 5.3155], [2.6759, 2.6577, 5.3156], [5.3156, 5.2974, 5.3156], [7.9667, 7.9734, 5.3156], [2.6334, -0.0243, 7.949], [5.3155, 2.6577, 8.051], [7.9975, 5.3398, 7.9491], [0.0, 7.9732, 2.6512], [0.0, 5.3089, 5.3156], [2.6643, 7.9732, 5.3156], [-0.0001, 2.6578, 7.9915], [2.6335, 5.3398, 7.9491], [5.3155, 7.9733, 7.9915], [-0.0001, 7.9733, 7.9798], [5.3155, 0.0778, 0.0], [5.3155, 2.6578, -0.0001]]}}}, {"form": 2, "energy, eV": {"r²SCAN": 1.48, "PBEsol": 1.34, "RPBE": 1.39}, "in r²SCAN": {"parts": ["Co vacancy", {"part": "Co interstitial", "neighbours": {"Si": "2 at 2.34, 2 at 2.35, 4 at 2.45", "Co": "1 at 2.57, 2 at 2.59, 1 at 2.61, 1 at 2.63"}}, {"part": "Co interstitial", "neighbours": {"Si": "2 at 2.34, 2 at 2.35, 4 at 2.45", "Co": "1 at 2.57, 2 at 2.59, 1 at 2.61, 1 at 2.63"}}], "the parts' distances from each other": [2.6, 2.6, 3.7]}}, {"form": 3, "energy, eV": {"r²SCAN": 1.67, "PBEsol": 1.59, "RPBE": 1.53}, "in r²SCAN": {"parts": ["Co vacancy", {"part": "Co interstitial", "neighbours": {"Si": "4 at 2.27, 4 at 2.57", "Co": "4 at 2.60"}}, {"part": "Co interstitial", "neighbours": {"Si": "4 at 2.27, 4 at 2.57", "Co": "4 at 2.60"}}], "the parts' distances from each other": [2.39, 2.4, 4.79]}}], "hops, with energies likewise": [{"hop": 1, "from form": 1, "to form": 3, "moves": ["Co goes 2.47 Å along about ⟨100⟩, from Co's site to off the sites"], "saddle, eV": {"r²SCAN": 2.65, "PBEsol": 2.54, "RPBE": 2.29}, "r²SCAN Vineyard prefactor from form 1, THz": 0.87}, {"hop": 2, "from form": 1, "to form": 2, "moves": ["Co goes 2.6 Å along about ⟨010⟩, from Co's site to off the sites"], "saddle, eV": {"r²SCAN": 2.73, "PBEsol": 2.66, "RPBE": 2.4}, "r²SCAN Vineyard prefactor from form 1, THz": 0.16}], "directions": {"in any direction": {"the hops in one period of r²SCAN's route, each in some orientation and sense": [1, 1], "limiting hop": {"r²SCAN": 1, "PBEsol": 1, "RPBE": 1}, "migration barrier, eV": {"r²SCAN": 2.65, "PBEsol": 2.54, "RPBE": 2.29, "spread": "0.36 eV, or 14% of their mean size"}, "activation energy, with its formation, eV": {"r²SCAN": 3.28, "PBEsol": 3.13, "RPBE": 2.91, "spread": "0.37 eV, or 12% of their mean size"}, "r²SCAN migration volume": 6.0, "rates": {"r²SCAN unstable mode, i THz": 4.8, "r²SCAN Vineyard prefactor from form 1, in the fixed cell, THz": 0.87, "prefactor with thermal expansion, as used, THz": 11.0, "log10 of the passages over one such saddle each way, per second, over the number of defects in the lowest form": {"100 °C": {"r²SCAN": -22.8, "PBEsol": -21.3, "RPBE": -17.9, "spread": 4.9}, "300 °C": {"r²SCAN": -10.3, "PBEsol": -9.3, "RPBE": -7.1, "spread": 3.2}, "400 °C": {"r²SCAN": -6.8, "PBEsol": -6.0, "RPBE": -4.1, "spread": 2.7}}}, "log10 of the defect's own diffusion coefficient at 300 °C, in cm²/s": {"r²SCAN": -25.1, "PBEsol": -24.2, "RPBE": -21.9}, "limiting saddle, in r²SCAN": {"moving atoms": [{"element": "Co", "off the straight line": 0.0, "neighbours": {"Si": "4 at 2.17"}, "Bader charge": -0.77, "Bader volume": 14.3}], "structure": {"elements, in order": "Si64Co33", "positions": [[6.6642, 1.2573, 1.4005], [9.3158, 3.9772, 3.9696], [9.2261, 3.9837, 1.3259], [1.324, 6.6643, 4.0066], [9.3159, 1.3383, 3.9697], [1.3311, 3.9838, 6.6196], [1.3136, 1.1237, 1.5341], [4.0078, 3.9976, 4.008], [3.9035, 4.0486, 1.3909], [6.6615, 6.6494, 3.9918], [6.6404, 6.6317, 1.3122], [9.3213, 9.2999, 3.9889], [9.3158, 9.3192, 1.3194], [1.3311, 1.3316, 4.0114], [4.0078, 1.3179, 4.008], [6.6404, 3.9699, 6.6572], [6.6404, 3.97, 3.9739], [9.3213, 6.6466, 6.6422], [9.3213, 6.6466, 3.9889], [1.324, 9.2822, 6.6245], [6.6404, 1.3455, 6.6571], [9.2261, 3.9837, 9.3051], [9.3158, 3.9772, 6.6614], [1.3311, 6.6692, 9.305], [9.2261, 1.3318, 9.3051], [1.3135, 4.1918, 1.534], [1.3311, 6.6692, 1.326], [4.0289, 9.2818, 4.007], [4.0079, 9.2807, 1.3398], [6.6404, 1.3455, 3.9739], [1.3311, 3.9838, 4.0114], [4.0289, 6.6647, 6.6241], [4.0289, 6.6647, 4.007], [6.6615, 9.2971, 6.6393], [6.6615, 9.2971, 3.9917], [9.3158, 1.3383, 6.6614], [1.3312, 1.3317, 6.6196], [3.9034, 4.0485, 9.2403], [4.0078, 3.9975, 6.623], [6.6404, 6.6317, 9.3188], [6.6615, 6.6495, 6.6393], [9.3158, 9.3192, 9.3116], [9.3213, 9.2999, 6.6422], [1.3135, 1.1237, 9.097], [3.9034, 1.2669, 9.2403], [6.6642, 4.0582, 1.4004], [6.6642, 4.0581, 9.2306], [9.3158, 6.6274, 1.3195], [9.3158, 6.6274, 9.3116], [1.3311, 9.2773, 1.326], [1.324, 9.2822, 4.0066], [4.0078, 1.3179, 6.623], [1.324, 6.6643, 6.6245], [4.0079, 9.2808, 9.2913], [4.0289, 9.2818, 6.6241], [6.6642, 1.2573, 9.2306], [1.3135, 4.1917, 9.0971], [4.0079, 6.6658, 1.3398], [4.0078, 6.6658, 9.2912], [6.6404, 9.3149, 1.3122], [6.6404, 9.3149, 9.3188], [9.2261, 1.3318, 1.3259], [1.3311, 9.2774, 9.305], [3.9035, 1.2669, 1.3909], [7.8281, 2.6577, 0.0], [7.9843, -0.0176, 2.6753], [0.0141, 0.1002, 0.0], [1.4225, 2.6576, 0.0], [5.2598, 5.2318, 0.0], [7.9838, 7.9733, -0.0001], [2.6883, -0.056, 2.7137], [5.2598, 2.6578, 2.574], [7.9843, 5.3331, 2.6753], [5.3515, 0.0133, 5.3155], [7.9838, 2.6577, 5.3155], [7.9842, -0.0176, 7.9557], [0.0141, 5.2153, 0.0], [2.6734, 7.9733, 0.0], [0.0142, 2.6577, 2.5575], [2.6883, 5.3714, 2.7137], [5.3516, 7.9732, 2.6444], [0.001, 0.0206, 5.3156], [2.6734, 2.6577, 5.3155], [5.3515, 5.3021, 5.3156], [7.9928, 7.9732, 5.3155], [2.6884, -0.056, 7.9174], [5.2598, 2.6577, 8.0571], [7.9843, 5.3331, 7.9557], [0.0009, 7.9733, 2.6371], [0.0009, 5.2948, 5.3155], [2.6699, 7.9732, 5.3155], [0.0141, 2.6577, 8.0735], [2.6884, 5.3714, 7.9174], [5.3515, 7.9733, 7.9866], [0.0009, 7.9733, 7.994], [5.2598, 0.0837, 0.0], [5.1969, 2.6577, 0.0]]}}}}, "for reference, copper's vacancy, calculated alike": {"migration barrier, eV": {"r²SCAN": 0.81, "PBEsol": 0.82, "RPBE": 0.69}, "activation energy, with its formation, eV": {"r²SCAN": 1.96, "PBEsol": 2.07, "RPBE": 1.68}}, "run_times": ["r²SCAN relaxation of the crystal, and its stresses in each functional, in our DFT code (3 atoms): 21 s on 16 vCPUs (AMD EPYC).", "r²SCAN relaxation in our DFT code, 2 runs (96 to 97 atoms): 10 to 13 s each on one H200.", "r²SCAN single point, with a search for lower electronic states, in our DFT code, 6 runs (96 to 97 atoms): 20 to 46 s each on one H200.", "PBEsol single point, with a search for lower electronic states, in our DFT code, 6 runs (96 to 97 atoms): 14 to 22 s each on one H200.", "RPBE single point, with a search for lower electronic states, in our DFT code, 6 runs (96 to 97 atoms): 13 to 19 s each on one H200.", "r²SCAN vibrations in our DFT code, 4 runs (96 to 97 atoms): 16 to 248 s each on one H200.", "search for forms and paths on a learned potential (97 atoms): 583 s on 16 vCPUs (Intel Xeon).", "r²SCAN single points on proposed structures in our DFT code (97 atoms): 321 s on 16 vCPUs (AMD EPYC).", "r²SCAN relaxation in our DFT code, 2 runs (97 atoms): 112 to 147 s each on 16 vCPUs (AMD EPYC).", "r²SCAN climbing-image elastic band in our DFT code, 3 runs (97 atoms): 85 to 107 s each on one H200.", "r²SCAN vibrations, for some of the atoms, in our DFT code, 2 runs (97 atoms): 235 to 291 s each on one H100.", "r²SCAN vibrations, for some of the atoms, in our DFT code, 6 runs (97 atoms): 5,947 to 14,560 s each on 16 vCPUs (AMD EPYC, Intel Xeon)."]}